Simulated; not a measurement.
{"series": "Adsorption of single atoms on GaN(0001), with NH₂ on three in four of the top Ga atoms and NH₃ on the rest", "what_changes": "the element", "about": "These values are gathered from the members' own records, and the series may have further members that aren't given here. A pair of members is compared in the methods that have both. The methods disagree on it if two put it in opposite orders, each by more than any stated margin, and it's otherwise too close to tell if one is within that margin. Signs are counted likewise. A percentage is null where the mean size is within the margin. Agreement between methods doesn't show that they're right.", "quantities": [{"quantity": "adsorption energy, in eV", "methods_and_checks": ["Plane-wave PAW DFT, with one adsorbate in a periodic slab's cell. A learned potential proposed the poses, r²SCAN+rVV10 relaxed the best, and the other functionals took its lowest structure, which they relaxed again on metals and left as it was elsewhere, so another form may be lower in them. Each value is for the lowest structure found in which the adsorbate stays whole, counted from the clean slab and the free adsorbate, and is negative for binding. A member that reacted in every start, or in effect in its lowest structure, is missing. Reactions weren't searched for and no barrier was calculated, so a member with no remark on a lower product may be only metastable too. Members can also differ in their cell, as each one's coverage shows, and unlike surfaces in their slab's thickness and in how fully they're ended."], "members": [{"member": "H", "note": "1.0 per nm²; H bonded to the surface's N at 1.05 Å; on a denser k-mesh than usual; this state may have a partly filled band, so its energy may depend more than usual on the coverage; its class is unchecked against measurements; its own record has a doubt", "r²SCAN+rVV10": -1.12, "rev-vdW-DF2": -1.47, "RPBE-D3": -1.29}, {"member": "N", "note": "1.0 per nm²; no bond to the surface; the search also met a lower product of a reaction, at -2.47 eV in r²SCAN+rVV10; its class is unchecked against measurements", "r²SCAN+rVV10": -0.1, "rev-vdW-DF2": -0.11, "RPBE-D3": -0.11, "HSE06-D3": -0.08, "ωB97M-V": -0.08}, {"member": "O", "note": "1.0 per nm²; O bonded to the surface's N at 1.41 Å, hydrogen-bonded; its class is unchecked against measurements", "r²SCAN+rVV10": -2.83, "rev-vdW-DF2": -3.2, "RPBE-D3": -2.9, "HSE06-D3": -2.75, "ωB97M-V": -2.66}, {"member": "F", "note": "1.0 per nm²; hydrogen-bonded; the search also met a lower product of a reaction, at -2.15 eV in r²SCAN+rVV10; its class is unchecked against measurements", "r²SCAN+rVV10": -2.11, "rev-vdW-DF2": -2.33, "RPBE-D3": -2.07, "HSE06-D3": -1.82, "ωB97M-V": -1.67}, {"member": "Cl", "note": "1.0 per nm²; Cl partly bonded to the surface's N at 2.48 Å, hydrogen-bonded; its class is unchecked against measurements", "r²SCAN+rVV10": -1.33, "rev-vdW-DF2": -1.33, "RPBE-D3": -1.29, "HSE06-D3": -1.19, "ωB97M-V": -0.92}], "agreement": {"margin": 0.05, "all methods": {"on_each_member's_sign": {"agree": 5, "disagree": 0}, "on_each_pair's_order": {"agree": 9, "disagree": 1}}, "rev-vdW-DF2 against r²SCAN+rVV10": {"on_each_member's_sign": {"agree": 5, "disagree": 0}, "on_each_pair's_order": {"agree": 9, "disagree": 1}, "mean_difference": -0.19, "mean_absolute_difference_as_percent_of_the_mean_size": 12.7, "mean_absolute_difference_in_changes_between_members_as_percent_of_their_mean_size": 16.7}, "RPBE-D3 against r²SCAN+rVV10": {"on_each_member's_sign": {"agree": 5, "disagree": 0}, "on_each_pair's_order": {"agree": 9, "disagree": 0, "too_close_to_tell": 1}, "mean_difference": -0.034, "mean_absolute_difference_as_percent_of_the_mean_size": 4.4, "mean_absolute_difference_in_changes_between_members_as_percent_of_their_mean_size": 8.2}, "HSE06-D3 against r²SCAN+rVV10": {"on_each_member's_sign": {"agree": 4, "disagree": 0}, "on_each_pair's_order": {"agree": 6, "disagree": 0}, "mean_difference": 0.133, "mean_absolute_difference_as_percent_of_the_mean_size": 8.3, "mean_absolute_difference_in_changes_between_members_as_percent_of_their_mean_size": 9.7}, "ωB97M-V against r²SCAN+rVV10": {"on_each_member's_sign": {"agree": 4, "disagree": 0}, "on_each_pair's_order": {"agree": 6, "disagree": 0}, "mean_difference": 0.26, "mean_absolute_difference_as_percent_of_the_mean_size": 16.3, "mean_absolute_difference_in_changes_between_members_as_percent_of_their_mean_size": 16.7}}}]}